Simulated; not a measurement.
{"property": "segregation of a dopant, solute or vacancy to a planar fault", "host": "ZrN", "host_structure": "rock-salt", "fault": "coherent twin boundary through the cations on (1 1 1)", "guest": "a vacancy of Zr", "series": ["Guests on sites of Zr at the coherent twin boundary through the cations on (1 1 1) in rock-salt ZrN"], "definition": "A segregation energy is that of the cell with the guest at a site, less that with it at the reference, 8.0 Å from the fault's middle. A negative one means that the fault binds the guest. The crystal is mirrored across the boundary.", "method": "r²SCAN, with plane waves and PAW, in a fixed periodic cell of 252 sites, in which the faults lie 19 Å apart and the guest 9.7 Å from its images. The learned potential PET-MAD, which knows no charge, relaxed 12 starts, with the guest or its neighbours pushed off each site. r²SCAN relaxed every atom, from each ideal site, keeping each start's symmetry. The plane waves faded out smoothly about a cutoff of 510 eV, with Gaussian smearing of 0.2 eV, and energies are taken to zero width. It was relaxed on 3×3×1 k-points, and its energy is on 8×8×2. The DFT code's search for lower electronic states ran on each final structure, on the coarser mesh, and included magnetic ones. PBEsol and RPBE repeated the main sites as single points on r²SCAN's structures, at 480 and 480 eV. The structures were scaled by 0.993 for PBEsol and 1.007 for RPBE, which brings the pure host to that functional's own volume. There is no spin–orbit coupling, and no vibration or temperature. Neighbours are listed out to 2.80 Å, or to 1.22 times the nearest one's distance if that is more.", "known_errors": "These segregation energies haven't been checked against measurements. Wider or longer cells, or denser k-meshes, moved the energies of ten substitutional solutes in nonmagnetic elemental metals by 0.005 eV (5%) on average, and at most by 0.02. Larger cells weren't tried in compounds. A search with three times the starts and no symmetry changed one of 13 cases drawn at random, none of them an interstitial, by over 0.01 eV. That was Ni in TiN, by 0.06, which can leave its site in several directions. A metal's expansion is an estimate, corrected by the finer mesh's stress and a guessed stiffness, and can differ by 0.05 Å from its relaxed structure's.", "doubts": ["Some of these results are doubtful; see the notes after them."], "segregation_energy_on_the_site_nearest_the_fault's_middle_eV": {"r2SCAN": 1.006, "PBEsol": 0.715, "RPBE": 0.776}, "agreement": "The methods agree on the sign. They span 0.291, or 35% of their mean size.", "lowest_site_near_the_fault": {"height_ang": -2.68, "segregation_energy_eV": {"r2SCAN": 0.249, "PBEsol": 0.157, "RPBE": 0.179}}, "sites": [{"height_ang": 0.0, "segregation_energy_eV": {"r2SCAN": 1.006, "PBEsol": 0.715, "RPBE": 0.776}, "r2SCAN": {"without_the_guest": {"neighbours_ang": "6 N at 2.339", "bader_charge_e": 1.74}, "neighbours_ang": "6 N at 2.438", "segregation_on_the_coarser_mesh_eV": 0.942}}, {"height_ang": -2.68, "segregation_energy_eV": {"r2SCAN": 0.249, "PBEsol": 0.157, "RPBE": 0.179}, "r2SCAN": {"without_the_guest": {"neighbours_ang": "3 N at 2.266, 3 N at 2.285", "bader_charge_e": 2.06}, "neighbours_ang": "3 N at 2.353, 3 N at 2.403", "segregation_on_the_coarser_mesh_eV": 0.301}}, {"height_ang": -5.34, "segregation_energy_eV": {"r2SCAN": -0.103}, "r2SCAN": {"without_the_guest": {"neighbours_ang": "3 N at 2.289, 3 N at 2.311", "bader_charge_e": 1.95}, "neighbours_ang": "3 N at 2.371, 3 N at 2.405", "segregation_on_the_coarser_mesh_eV": -0.142}}, {"height_ang": -7.97, "role": "the reference", "stands_at_eV": 0.0, "r2SCAN": {"without_the_guest": {"neighbours_ang": "3 N at 2.286, 3 N at 2.297", "bader_charge_e": 1.98}, "neighbours_ang": "3 N at 2.374, 3 N at 2.391"}}], "relaxation_volume_at_the_reference_from_the_cell's_pressure_r2SCAN_ang3": -3.1, "clean_fault_r2SCAN": {"energy_mJ_per_m2": 43.8, "expansion_along_the_normal_ang": 0.08, "volume_for_each_site_ang3": 12.1}, "perfect_crystal_r2SCAN": {"space_group": "Fm-3m (225)", "unstrained_cell_to_which_the_indices_refer": {"a_ang": 4.586, "b_ang": 4.586, "c_ang": 4.586, "alpha": 90.0, "beta": 90.0, "gamma": 90.0}, "bulk_modulus_at_fixed_shape_and_sites_GPa": 262}, "structures_r2SCAN": {"about": "The atoms are those nearest the guest, in Å from it, with z along the fault's normal.", "cell_ang": [[9.729, 0.0, 0.0], [-4.864, 8.425, 0.0], [0.0, 0.0, 37.212]], "at_a_height_of_0.0_ang": ["N -1.700 -0.982 -1.447", "N -1.700 -0.982 1.447", "N 0.000 1.963 -1.447", "N 0.000 1.963 1.447", "N 1.700 -0.982 -1.447", "N 1.700 -0.982 1.447", "Zr 1.585 0.915 -2.605", "Zr 1.585 0.915 2.605", "Zr 0.000 -1.831 -2.605", "Zr 0.000 -1.831 2.605", "Zr -1.585 0.915 -2.605", "Zr -1.585 0.915 2.605", "Zr 1.578 2.818 0.000", "Zr -1.651 -2.776 0.000", "Zr 3.229 -0.042 0.000", "Zr 1.651 -2.776 0.000", "Zr -3.229 -0.042 0.000", "Zr -1.578 2.818 0.000", "N 0.000 0.000 -3.967", "N 0.000 0.000 3.967", "N 3.221 1.860 -1.384", "N 3.221 1.860 1.384", "N 0.000 -3.719 -1.384", "N 0.000 -3.719 1.384", "N -3.221 1.860 -1.384", "N -3.221 1.860 1.384"], "at_the_reference": ["N 1.682 0.971 1.365", "N 0.000 -1.942 1.365", "N -1.682 0.971 1.365", "N -1.692 -0.977 -1.378", "N 0.000 1.953 -1.378", "N 1.692 -0.977 -1.378", "Zr -1.581 -0.913 2.558", "Zr 0.000 1.826 2.558", "Zr 1.581 -0.913 2.558", "Zr 1.586 0.916 -2.589", "Zr 0.000 -1.832 -2.589", "Zr -1.586 0.916 -2.589", "Zr 1.586 2.748 0.002", "Zr -1.587 -2.748 0.002", "Zr 3.173 0.000 0.002", "Zr 1.587 -2.748 0.002", "Zr -3.173 0.000 0.002", "Zr -1.586 2.748 0.002", "N 0.000 0.000 -3.954", "N 0.000 0.000 3.965", "N 3.247 -1.875 1.306", "N 0.000 3.749 1.306", "N -3.247 -1.875 1.306", "N 3.246 1.874 -1.321", "N 0.000 -3.748 -1.321", "N -3.246 1.874 -1.321"]}, "notes_on_the_results": {"doubts": ["The two farthest sites differ by 0.103 eV, or 10% of the largest energy near the fault, so the reference is that uncertain."]}, "run_times": ["r²SCAN relaxation of the perfect crystal, in the DFT code (2 atoms): 22 s on 8 vCPUs (AMD EPYC).", "a search of a boundary's structures on the learned potential PET-MAD (28 atoms): 44 s on 16 vCPUs (Intel Xeon).", "r²SCAN relaxation of a fault, with single points of it and of the perfect crystal, in the DFT code (28 atoms): 509 s on 16 vCPUs (AMD EPYC).", "a search of a guest's sites and forms on the learned potential PET-MAD (252 atoms): 49 s on 16 vCPUs (AMD EPYC).", "r²SCAN runs of the wide cell without a guest, in the DFT code, 2 runs (252 atoms): 544 to 936 s each on 16 vCPUs (AMD EPYC, Intel Xeon).", "r²SCAN relaxation and single point of a guest at one site, in the DFT code, 4 runs (251 atoms): 2,033 to 3,559 s each on 32 vCPUs (AMD EPYC, Intel Xeon).", "PBEsol search for the perfect crystal's volume, in the DFT code (2 atoms): 23 s on 8 vCPUs (Intel Xeon).", "PBEsol single points on r²SCAN's structures, in the DFT code, 2 runs (251 atoms): 34 to 47 s each on one H100.", "PBEsol single points on r²SCAN's structures, in the DFT code (251 atoms): 1,561 s on 16 vCPUs (AMD EPYC 9755).", "RPBE search for the perfect crystal's volume, in the DFT code (2 atoms): 23 s on 8 vCPUs (Intel Xeon).", "RPBE single points on r²SCAN's structures, in the DFT code (251 atoms): 35 s on one H100.", "RPBE single points on r²SCAN's structures, in the DFT code, 2 runs (251 atoms): 2,178 to 3,833 s each on 16 vCPUs (Intel Xeon)."]}